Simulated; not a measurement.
{"formula": "FrLiZnS2", "space_group": "I-4m2", "property": "effective masses", "method": {"name": "r²SCAN without spin–orbit coupling or phonons, as the bare bands' conductivity masses, averaged over each edge's carriers at 300 K", "program": "The DFT code and BoltzTraP2 26.3.1", "known_error": "In our tests against HSE06 with spin–orbit coupling, r²SCAN's mean masses were 8% off for the electrons of 12 semiconductors and 13% off for the holes of nine, which were mostly too light."}, "notes": ["A carrier's mass is the harmonic mean over directions.", "The distance to the next band is the least at one k-point, among the states within 0.1 eV of the edge.", "Spin–orbit coupling on its heavy atoms can change the masses markedly.", "Spin–orbit coupling splits a degenerate valence top, and can make the holes' density-of-states mass lighter.", "The remaining notes are on the crystal's structure and ground state.", "Nearly all the compounds of Fr from which the hull is built are copies of like elements' compounds, so a missing competing phase is likelier than usual.", "The gap in r²SCAN is typically 20 to 30% too narrow, by our tests."], "structure": {"cell": {"a": 4.074, "c": 14.397}, "sites": [["Fr", "2a", 0, 0, 0], ["Li", "2c", 0, 0.5, 0.25], ["Zn", "2d", 0, 0.5, 0.75], ["S", "4e", 0, 0, 0.3389]], "relaxed_in": "r²SCAN", "starting_structure": "a guess, made by putting other elements into another crystal's structure, with its cell estimated from like compounds, by learned potentials and a fit to DFT's volumes"}, "values": {"electron_mass_mₑ": 0.25, "electron_masses_by_direction_mₑ": {"in the ab plane": 0.23, "along c": 0.3}, "electron_density_of_states_mass_mₑ": 0.24, "effective_density_of_conduction_states_at_300_K_per_cm3": 3e+18, "conduction_bottom_at": "Γ", "distance_to_the_next_conduction_band_eV": 1.19, "hole_mass_mₑ": 2.0, "hole_masses_by_direction_mₑ": {"in the ab plane": 1.7, "along c": 3.0}, "hole_density_of_states_mass_mₑ": 4.2, "effective_density_of_valence_states_at_300_K_per_cm3": 2.1e+20, "valence_top_at": "Γ", "distance_to_the_next_valence_band_eV": 0.0}, "ground_state": {"method": "r²SCAN", "program": "dft", "energy_above_hull_meV_per_atom": 0, "magnetic_order": "none"}, "notes_on_the_results": {"notes": ["Three bands meet at the valence top, to within 5 meV."]}, "run_times": {"this_property": ["r²SCAN single point with band energies, 6 runs (5 atoms, 72 k-points): from 14 s (bands at 64 k-points) to 51 s (bands at 320 k-points) on 4 vCPUs (Intel Xeon), summing to 3.3 min.", "BoltzTraP2, band interpolation and Boltzmann transport (5 atoms, 4 bands, 492 irreducible k-points): 21 s on 4 vCPUs (AMD EPYC).", "Together these used 15 vCPU-minutes."]}}